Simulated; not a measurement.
{"material": "Fd-3m ScNi₂(110) on I-42d CdSnAs₂(110)", "family": "metals on semiconductors and insulators", "design": {"substrate": "CdSnAs2", "film": "ScNi2", "fit": 1}, "method": "One abrupt interface between two stoichiometric slabs in vacuum, at 0 K, with the film strained to the substrate. Indices are on the axes of each space group's standard setting. Each crystal was relaxed beforehand in r²SCAN+rVV10 in VASP. The learned potential PET-MAD ranked its faces and endings, and with D3 chose the arrangement, and but for magnetic metals and some other magnets set the film's thinning and inner displacements and each slab's far face, which DFT holds as they are. r²SCAN+rVV10 in our DFT code (PAW, 480 eV, dipole correction) relaxed up to 6 Å on each side of the interface, and the same atoms of each slab alone, for up to three pairs of endings. The values are those of the pair with the highest work of separation less the cost of its two cuts, which is the potential's less what the bare slabs gain in DFT. Band edges are those of the unstrained bulk crystals in HSE06, plus any spin–orbit shift from r²SCAN in VASP, lined up by the atoms' potentials in each slab's middle, and followed to the interface along any field there.", "check_against_measurements": {"summary": "The barriers were compared with published measurements on 249 pairs, whatever face was measured and with a pair's two barriers related by its measured gap, and were 0.45 eV off for electrons and 0.53 for holes (root mean square), with the largest misses on wide gaps. Their differences between two substrates under one metal beat predicting none, though for electrons only narrowly without the gaps of over 5 eV, but those between two metals on one substrate didn't: they were 0.44 eV off against 0.38, though 70% of those measured at 0.2 eV or more had the right sign. The works were compared with those of 62 pairs, mostly from liquid drops on ceramics or glass and then raised by 28% (the median by which the solid metals' calculated surface energies exceed their liquids' measured surface tensions), and were 0.76 J/m² too high on average, most of all on nitrides, SiC and diamond, and their differences were worse than predicting none (1.04 against 0.54 J/m²). The dipole is unchecked. Where two metals' barriers were calculated to differ by 0.65 eV or more, the measured difference was typically a third of that, so a ranking of metals is the calculation's, and may not hold in real contacts. The 25 electron barriers that were calculated at 0.6 eV or less, with 1.5 eV or more for holes, were 0.5 eV too low on average. About a fifth of the library was added after this comparison: most of its magnets, ordered alloys and semimetals, every crystal of over 24 atoms, and those with Pr, Nd or a noble gas. Eleven electron barriers with those metals, seven of them Cr's, were then 0.77 eV off, or 0.43 without Cr on BN, which was 2.2 eV too low. Three more were stopped unfinished.", "properties": {"electron barrier": {"bar": "missed, with an error in a change of substrate of 0.63 eV, against a bar of 0.40 and 1.31 for predicting no change", "least_change_taken_as_resolved": "0.65 eV"}, "hole barrier": {"bar": "missed, with an error in a change of substrate of 0.80 eV, against a bar of 0.40 and 1.71 for predicting no change", "least_change_taken_as_resolved": "0.8 eV"}}, "failed": {"a barrier's change between two metals on one substrate": "an error of 0.44 eV, against a bar of 0.40 and 0.38 for predicting no change", "work of separation": "an error in a change of 1.04 J/m², against a bar of 0.45 and 0.54 for predicting no change"}}, "known_limit": "Against measurements of liquid metals on crystals with a gap, this method's works of separation did worse than predicting no change. They are those of ideal, clean faces, and can be many times the measured ones, above all on diamond, SiC and nitrides. Our DFT code often warns that a k-mesh, which is shifted off Γ, lacks the crystal's symmetry. For 107 bulk crystals with that warning, the HSE06 gaps were within 0.1 eV of VASP's. Its effect on the slabs is untested.", "warnings": ["Nothing tests how far the two crystals would react in time, or whether this interface could be grown. Other faces, endings or oxygen contents can give very different values."], "caution": "Some of these results are doubtful; see the notes after them.", "substrate": {"formula": "CdSnAs2", "space_group": "I-42d", "lattice_lengths_A": [6.121, 6.121, 11.989], "face": "(110)", "cells_in_the_ending": 1, "outer_planes_before_relaxing": "CdSnAs₂, CdSnAs₂ at 2.2 Å", "on_the_relaxed_bare_face": "each element's outermost atom lies at a depth of 0.0 Å for As, 0.9 Å for Cd and 0.9 Å for Sn", "hse06_gap_eV": 0.19, "r2scan_rvv10_gap_without_spin_orbit_coupling_eV": 0.05, "spin_orbit_coupling_included": true, "bare_ionisation_energy_eV": 5.1, "bare_electron_affinity_eV": 4.91}, "film": {"formula": "ScNi2", "space_group": "Fd-3m", "lattice_lengths_A": [6.838, 6.838, 6.838], "face": "(110)", "cells_in_the_ending": 1, "outer_planes_before_relaxing": "Ni₂, Sc₂Ni₂ at 1.2 Å, Ni₂ at 2.4 Å", "on_the_relaxed_bare_face": "each element's outermost atom lies at a depth of 0.0 Å for Ni and 0.9 Å for Sc", "note": "The lattice lengths are the unstrained crystal's, and the bare levels the strained film's.", "bare_work_function_eV": 4.21}, "fit": "3 cells of ScNi₂(110) on 2 of CdSnAs₂(110), with [1-1-2] along [1-10], in 103.8 Å² and 178 atoms; the film is strained by +3.4% and +1.2% in the plane and −1.6% along its normal", "values": {"electron_barrier_eV": -0.25, "hole_barrier_eV": 0.44, "work_of_separation_J_per_m2": 2.62, "shortest_distance_across_A": 2.29, "interface_dipole_eV": -0.45}, "standard_errors": {"work_of_separation_J_per_m2": 0.02, "electron_barrier_eV": 0.25, "hole_barrier_eV": 0.25, "interface_dipole_eV": 0.35, "shortest_distance_across_A": 0.01}, "definitions": {"electron_barrier_eV": "The substrate's conduction edge less the Fermi level.", "hole_barrier_eV": "The Fermi level less the substrate's valence edge.", "work_of_separation_J_per_m2": "The energy to part the interface into two relaxed slabs, with the film still strained.", "shortest_distance_across_A": "The shortest distance between an atom of the substrate and one of the film.", "interface_dipole_eV": "How far joining raises the film's levels against the substrate's, from where a common vacuum level puts them.", "standard_errors": "Rough allowances for tied endings, a field in a slab, charge in r²SCAN's bands or a semimetal's gap on the k-mesh. They aren't statistical, and leave out the method's own error."}, "search": ["the learned potential PET-MAD, with D3's dispersion, relaxed 64 placings of 3 pairs of endings, and has a work of separation of 2.77 J/m² for this one", "CdSnAs₂ ends, before relaxing and in one cell of its face, in CdSnAs₂, CdSnAs₂ at 2.2 Å", "ScNi₂ ends, before relaxing and in one cell of its face, in Ni₂, Sc₂Ni₂ at 1.2 Å, Ni₂ at 2.4 Å"], "other_endings": ["in the same DFT with ScNi₂ ending in Sc₂Ni₂, Ni₂ at 1.2 Å, Sc₂Ni₂ at 2.4 Å, which ranks 0.05 J/m² behind: electron barrier −0.28 eV, hole barrier 0.47 eV, dipole −0.95 eV and work of separation 2.57 J/m², with a bare work function of 3.68 eV for ScNi₂ and Ni–As nearest across (its joined cell's furthest atom, of As, moved 2.97 Å; less sure, for charge in r²SCAN's own bands, a negative barrier and a rearranged joined cell)", "in the same DFT with ScNi₂ ending in Ni, Sc₂Ni₂ at 1.2 Å, Ni₂ at 2.4 Å (the cut goes through a plane of Ni₂, and leaves it partly filled, with Ni), which ranks 0.48 J/m² behind: electron barrier −0.35 eV, hole barrier 0.54 eV, dipole −0.48 eV and work of separation 2.13 J/m², with a bare work function of 4.08 eV for ScNi₂ and Ni–As nearest across (its joined cell's furthest atom, of As, moved 1.41 Å; less sure, for charge in r²SCAN's own bands, a negative barrier and a rearranged joined cell)", "another pair of endings ties with the first, in this ranking or in the potential's alone, so its values could have come first"], "bonding": "shortest distance across 2.29 Å (Ni–As, the film's atom first); contacts within 1.17 times their covalent radii and 0.7 Å of both atoms' shortest: Ni–As 9.6 per nm² at 2.29–2.48 Å, Ni–Cd 3.9 per nm² at 2.57–2.93 Å, Ni–Sn 8.7 per nm² at 2.61–2.77 Å, Sc–As 3.9 per nm² at 2.70–2.85 Å, Sc–Sn 1.9 per nm² at 2.99–3.01 Å, Sc–Cd 3.9 per nm² at 3.00–3.16 Å", "structure": {"cell_A": [[5.067, 7.018, 0.0], [-9.72, 7.018, 0.0], [0.0, 0.0, 48.0]], "symbols": "As Cd Sn As As Cd Sn As As Cd Sn As As Cd Sn As As Cd Sn As As Cd Sn As As Cd Sn As As Cd Sn As As Cd Sn As As Cd Sn As As Cd Sn As As Cd Sn As As Cd Sn As As Cd Sn As As Cd Sn As As Cd Sn As As Cd Sn As As Cd Sn As As Cd Sn As As Cd Sn As As Cd Sn As As Cd Sn As Sc Sc Ni Ni Ni Ni Sc Sc Ni Ni Ni Ni Sc Sc Ni Ni Ni Ni Sc Sc Ni Ni Ni Ni Sc Sc Ni Ni Ni Ni Sc Sc Ni Ni Ni Ni Sc Sc Ni Ni Ni Ni Sc Sc Ni Ni Ni Ni Sc Sc Ni Ni Ni Ni Sc Sc Ni Ni Ni Ni Sc Sc Ni Ni Ni Ni Sc Sc Ni Ni Ni Ni Sc Sc Ni Ni Ni Ni Sc Sc Ni Ni Ni Ni Sc Sc Ni Ni Ni Ni", "substrate_atoms": 88, "positions_from_the_learned_potential_A": [[2.46, 6.3, 7.04], [2.22, 3.85, 7.9], [-2.75, 7.2, 7.9], [-0.15, 2.71, 7.31], [-1.07, 6.18, 9.59], [1.46, 6.98, 9.43], [-1.19, 3.55, 9.56], [-5.97, 9.63, 9.63], [0.03, 2.66, 11.73], [-2.34, 7.03, 11.78], [2.51, 3.5, 11.76], [2.56, 6.13, 11.73], [-5.98, 9.63, 13.89], [-1.16, 3.51, 13.91], [1.37, 7.02, 13.91], [-1.1, 6.16, 13.93], [2.6, 6.16, 16.06], [-7.19, 10.53, 16.08], [-2.33, 7.02, 16.08], [0.04, 2.62, 16.1], [-1.12, 6.13, 18.22], [1.37, 7.02, 18.24], [-1.16, 3.51, 18.24], [-5.96, 9.67, 18.26], [0.06, 2.65, 20.38], [-2.33, 7.02, 20.4], [-7.19, 10.53, 20.4], [2.57, 6.13, 20.42], [-5.98, 9.63, 22.55], [-1.16, 3.51, 22.57], [1.37, 7.02, 22.57], [-1.1, 6.16, 22.59], [2.57, 6.18, 24.75], [2.49, 3.54, 24.68], [-2.34, 7.07, 24.68], [0.05, 2.59, 24.75], [-1.1, 6.14, 26.76], [1.33, 7.21, 26.83], [-1.15, 3.5, 26.89], [-6.0, 9.76, 26.9], [-0.2, 3.24, 29.45], [4.9, 6.86, 28.85], [-6.57, 9.62, 29.46], [2.19, 6.56, 29.27], [-4.93, 6.3, 7.04], [-5.17, 3.85, 7.9], [4.64, 7.2, 7.9], [-2.48, 9.73, 7.31], [-8.47, 6.18, 9.59], [-5.93, 6.98, 9.43], [-3.52, 10.57, 9.56], [1.42, 9.63, 9.63], [-2.3, 9.68, 11.73], [-0.01, 0.01, 11.78], [0.19, 10.52, 11.76], [-4.84, 6.13, 11.73], [1.41, 9.63, 13.89], [-3.49, 10.53, 13.91], [-6.02, 7.02, 13.91], [-8.49, 6.16, 13.93], [-4.8, 6.16, 16.06], [-4.86, 3.51, 16.08], [-9.72, 7.02, 16.08], [-2.29, 9.63, 16.1], [-3.45, 13.14, 18.22], [-6.02, 7.02, 18.24], [-3.49, 10.53, 18.24], [-3.63, 2.65, 18.26], [-2.26, 9.67, 20.38], [-4.65, 14.04, 20.4], [-4.86, 3.51, 20.4], [-4.82, 6.13, 20.42], [1.41, 9.63, 22.55], [-3.49, 10.53, 22.57], [-6.02, 7.02, 22.57], [-8.49, 6.16, 22.59], [-4.78, 6.13, 24.68], [0.15, 10.52, 24.69], [-4.66, 14.0, 24.73], [-2.33, 9.68, 24.82], [-3.4, 13.09, 26.84], [-6.04, 7.14, 26.73], [-3.48, 10.44, 27.07], [-3.67, 2.82, 26.93], [-2.22, 9.77, 29.46], [-2.49, 6.6, 28.87], [-3.89, 3.56, 29.47], [-5.31, 6.62, 29.28], [3.44, 7.58, 40.96], [-3.83, 12.62, 40.96], [-2.66, 10.1, 40.73], [-5.13, 10.1, 40.76], [0.85, 1.19, 40.03], [3.4, 4.97, 40.03], [-3.89, 10.94, 38.61], [-6.36, 9.27, 38.61], [4.66, 6.59, 38.72], [-7.66, 6.59, 38.72], [3.4, 4.85, 37.55], [0.86, 1.32, 37.55], [3.44, 7.45, 36.35], [-3.83, 12.75, 36.35], [-2.66, 10.1, 36.35], [-5.13, 10.1, 36.35], [0.88, 1.32, 35.19], [3.41, 4.85, 35.2], [-3.9, 11.0, 33.98], [-6.35, 9.27, 33.99], [4.68, 6.6, 34.0], [-7.66, 6.57, 33.99], [3.46, 4.9, 32.84], [0.89, 1.26, 32.82], [3.5, 7.6, 31.48], [-3.79, 12.58, 31.45], [-2.7, 10.12, 31.68], [-5.13, 10.13, 31.64], [0.94, 1.53, 30.47], [3.41, 4.99, 30.5], [-6.42, 7.58, 40.96], [-3.97, 5.61, 40.96], [-2.8, 3.08, 40.73], [-0.2, 10.1, 40.76], [-3.94, 8.2, 40.03], [-6.45, 4.97, 40.03], [-4.03, 3.92, 38.61], [-1.43, 9.27, 38.61], [-5.2, 6.59, 38.72], [-2.73, 6.59, 38.72], [-6.46, 4.85, 37.55], [-3.93, 8.34, 37.55], [-6.42, 7.45, 36.35], [-3.97, 5.73, 36.35], [-2.8, 3.09, 36.35], [-0.2, 10.1, 36.35], [-3.94, 8.35, 35.18], [-6.45, 4.84, 35.17], [-4.05, 3.94, 33.98], [-1.46, 9.24, 33.99], [-5.19, 6.59, 33.98], [-2.73, 6.63, 34.0], [-6.46, 4.85, 32.78], [-3.95, 8.35, 32.8], [-6.45, 7.49, 31.6], [-3.93, 5.74, 31.56], [-2.82, 3.04, 31.83], [-0.2, 10.02, 31.69], [-3.95, 8.29, 30.38], [-6.27, 4.77, 30.36], [-1.49, 7.58, 40.96], [0.96, 5.61, 40.96], [2.13, 3.08, 40.73], [-0.33, 3.08, 40.76], [0.99, 8.2, 40.03], [-1.52, 4.97, 40.03], [0.9, 3.92, 38.61], [-1.57, 2.25, 38.61], [-0.27, 6.59, 38.72], [2.2, 6.59, 38.72], [-1.53, 4.85, 37.55], [1.0, 8.34, 37.55], [-1.49, 7.45, 36.35], [0.96, 5.73, 36.35], [2.13, 3.09, 36.35], [-0.34, 3.08, 36.35], [1.0, 8.32, 35.21], [-1.55, 4.86, 35.2], [0.9, 3.97, 34.01], [-1.58, 2.2, 34.02], [-0.27, 6.58, 34.01], [2.2, 6.58, 33.99], [-1.56, 4.91, 32.84], [0.96, 8.27, 32.86], [-1.45, 7.6, 31.51], [0.89, 5.51, 31.41], [2.14, 3.14, 31.82], [-0.36, 3.08, 31.83], [1.09, 8.18, 30.55], [-1.65, 4.69, 30.5]], "relaxed_positions_A": [[2.46, 6.3, 7.04], [2.22, 3.85, 7.9], [-2.75, 7.2, 7.9], [-0.15, 2.71, 7.31], [-1.07, 6.18, 9.59], [1.46, 6.98, 9.43], [-1.19, 3.55, 9.56], [-5.97, 9.63, 9.63], [0.03, 2.66, 11.73], [-2.34, 7.03, 11.78], [2.51, 3.5, 11.76], [2.56, 6.13, 11.73], [-5.98, 9.63, 13.89], [-1.16, 3.51, 13.91], [1.37, 7.02, 13.91], [-1.1, 6.16, 13.93], [2.6, 6.16, 16.06], [-7.19, 10.53, 16.08], [-2.33, 7.02, 16.08], [0.04, 2.62, 16.1], [-1.12, 6.13, 18.22], [1.37, 7.02, 18.24], [-1.16, 3.51, 18.24], [-5.96, 9.67, 18.26], [0.06, 2.65, 20.38], [-2.33, 7.02, 20.4], [-7.19, 10.53, 20.4], [2.57, 6.13, 20.42], [-5.98, 9.63, 22.55], [-1.16, 3.51, 22.57], [1.37, 7.02, 22.57], [-1.1, 6.16, 22.59], [2.57, 6.17, 24.74], [2.48, 3.53, 24.69], [-2.33, 7.06, 24.7], [0.04, 2.57, 24.74], [-1.1, 6.1, 26.77], [1.33, 7.2, 26.85], [-1.18, 3.44, 26.9], [-5.99, 9.81, 26.93], [-0.22, 3.14, 29.45], [4.88, 6.91, 28.85], [-6.59, 9.57, 29.47], [2.17, 6.52, 29.29], [-4.93, 6.3, 7.04], [-5.17, 3.85, 7.9], [4.64, 7.2, 7.9], [-2.48, 9.73, 7.31], [-8.47, 6.18, 9.59], [-5.93, 6.98, 9.43], [-3.52, 10.57, 9.56], [1.42, 9.63, 9.63], [-2.3, 9.68, 11.73], [-0.01, 0.01, 11.78], [0.19, 10.52, 11.76], [-4.84, 6.13, 11.73], [1.41, 9.63, 13.89], [-3.49, 10.53, 13.91], [-6.02, 7.02, 13.91], [-8.49, 6.16, 13.93], [-4.8, 6.16, 16.06], [-4.86, 3.51, 16.08], [-9.72, 7.02, 16.08], [-2.29, 9.63, 16.1], [-3.45, 13.14, 18.22], [-6.02, 7.02, 18.24], [-3.49, 10.53, 18.24], [-3.63, 2.65, 18.26], [-2.26, 9.67, 20.38], [-4.65, 14.04, 20.4], [-4.86, 3.51, 20.4], [-4.82, 6.13, 20.42], [1.41, 9.63, 22.55], [-3.49, 10.53, 22.57], [-6.02, 7.02, 22.57], [-8.49, 6.16, 22.59], [-4.78, 6.13, 24.68], [0.13, 10.52, 24.69], [-4.66, 13.99, 24.72], [-2.35, 9.67, 24.83], [-3.41, 13.12, 26.85], [-6.03, 7.19, 26.71], [-3.46, 10.46, 27.11], [-3.71, 2.8, 26.95], [-2.14, 9.78, 29.48], [-2.49, 6.57, 28.88], [-3.93, 3.62, 29.46], [-5.32, 6.69, 29.3], [3.44, 7.58, 40.97], [-3.83, 12.62, 40.98], [-2.66, 10.1, 40.75], [-5.13, 10.1, 40.77], [0.85, 1.19, 40.05], [3.4, 4.97, 40.05], [-3.89, 10.94, 38.63], [-6.36, 9.27, 38.63], [4.66, 6.59, 38.74], [-7.66, 6.59, 38.74], [3.4, 4.85, 37.56], [0.86, 1.32, 37.57], [3.44, 7.45, 36.37], [-3.83, 12.75, 36.37], [-2.66, 10.1, 36.37], [-5.13, 10.1, 36.37], [0.88, 1.31, 35.21], [3.4, 4.86, 35.2], [-3.89, 11.0, 34.01], [-6.35, 9.26, 34.02], [4.67, 6.6, 34.0], [-7.66, 6.57, 33.99], [3.45, 4.88, 32.84], [0.88, 1.27, 32.86], [3.5, 7.6, 31.49], [-3.8, 12.56, 31.45], [-2.7, 10.13, 31.68], [-5.12, 10.13, 31.62], [0.95, 1.49, 30.52], [3.42, 4.98, 30.5], [-6.42, 7.58, 40.97], [-3.97, 5.61, 40.98], [-2.8, 3.08, 40.75], [-0.2, 10.1, 40.77], [-3.94, 8.2, 40.05], [-6.45, 4.97, 40.05], [-4.03, 3.92, 38.63], [-1.43, 9.27, 38.63], [-5.2, 6.59, 38.74], [-2.73, 6.59, 38.74], [-6.46, 4.85, 37.56], [-3.93, 8.33, 37.57], [-6.42, 7.45, 36.37], [-3.97, 5.73, 36.37], [-2.8, 3.09, 36.37], [-0.2, 10.1, 36.37], [-3.94, 8.34, 35.19], [-6.45, 4.84, 35.18], [-4.05, 3.93, 33.99], [-1.45, 9.24, 34.0], [-5.19, 6.59, 33.99], [-2.72, 6.63, 33.99], [-6.45, 4.83, 32.79], [-3.94, 8.38, 32.82], [-6.46, 7.49, 31.62], [-3.91, 5.74, 31.59], [-2.83, 3.03, 31.79], [-0.2, 10.01, 31.67], [-3.91, 8.29, 30.38], [-6.26, 4.82, 30.36], [-1.49, 7.58, 40.97], [0.96, 5.61, 40.98], [2.13, 3.08, 40.75], [-0.33, 3.08, 40.77], [0.99, 8.2, 40.05], [-1.52, 4.97, 40.05], [0.9, 3.92, 38.63], [-1.57, 2.25, 38.63], [-0.27, 6.59, 38.74], [2.2, 6.59, 38.74], [-1.53, 4.85, 37.56], [1.0, 8.33, 37.57], [-1.49, 7.45, 36.37], [0.96, 5.73, 36.37], [2.13, 3.09, 36.37], [-0.34, 3.08, 36.37], [1.01, 8.32, 35.21], [-1.55, 4.86, 35.21], [0.89, 3.97, 34.02], [-1.58, 2.21, 34.03], [-0.27, 6.58, 34.0], [2.2, 6.58, 33.99], [-1.56, 4.89, 32.86], [0.97, 8.29, 32.86], [-1.44, 7.62, 31.5], [0.87, 5.5, 31.41], [2.14, 3.14, 31.82], [-0.36, 3.07, 31.85], [1.09, 8.19, 30.52], [-1.62, 4.67, 30.5]], "largest_force_eV_per_A": 0.018}, "notes_on_the_results": {"warnings": ["r²SCAN inverts CdSnAs₂'s bands, at least with spin–orbit coupling, so its shifts are those of its p and s levels at Γ, which were told apart once beforehand. Its edges are less sure for that.", "The Fermi level has reached r²SCAN's own conduction band, whose carriers hold it back, so the barriers are less sure. The edges are read just behind the relaxed atoms.", "A negative barrier's size isn't reliable, since the edges were corrected after the charge had settled, and the k-mesh misses the band's extremum. It means that there is little or no barrier, and that the other is about the gap.", "The joined cell has rearranged, moving an atom of Sn in CdSnAs₂ by 1.2 Å, and another search could end elsewhere."]}, "run_times": ["structure search with the learned potential PET-MAD and D3 (178 atoms): 616 s on 16 vCPUs (AMD EPYC).", "r²SCAN+rVV10 potentials and edges of a bulk crystal in our DFT code (8 atoms): 7 s on 16 vCPUs (AMD EPYC).", "HSE06 band edges of a bulk crystal in our DFT code (8 atoms): 13 s on 16 vCPUs (AMD EPYC).", "r²SCAN+rVV10 relaxation of a slab in our DFT code, 7 runs (88 to 178 atoms): 118 to 1,294 s each on 16 vCPUs (AMD EPYC, Intel Xeon).", "r²SCAN+rVV10 single point of a slab in our DFT code, 3 runs (178 atoms): 510 to 545 s each on 60 vCPUs (AMD EPYC, Intel Xeon).", "r²SCAN+rVV10 single point of a slab in our DFT code, 4 runs (88 to 90 atoms): 200 to 358 s each on 16 vCPUs (Intel Xeon)."]}